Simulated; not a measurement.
{"material": "perovskite CaTiO₃ with 4 Pb for Ca in 8 formula units, with its cations in a quasi-random order, stress-free", "wanted": "its energy against competing phases", "series": ["perovskite ATiO₃ with 4 Pb for A in 8 formula units, with its cations in a quasi-random order, stress-free: A changes", "perovskite CaTiO₃ with n times 1 Pb for Ca, with its cations in a quasi-random order, stress-free: the share changes"], "method": "Plane-wave PAW DFT in VASP 6.6.1 (a patched build, r10), at 0 K and without spin, in a neutral periodic cell, Ca₄Pb₄Ti₈O₂₄. It has a cutoff of 600 eV, mostly the GW potentials, a correction for Pulay stress, and 8 k-points, moved a quarter of a step off Γ. Its cations' order is the one in that cell whose pair correlations are nearest to a random alloy's. The learned potential PET-MAD searched for distortions from 34 shaken starts, and PBEsol relaxed its lowest minimum. As the cell repeats, its added Pb atoms form an endless network of sites under 4 Å apart. Each functional relaxed the atoms and the lattice itself, and went on downhill wherever a vibration at Γ was unstable, alone or with a strain, whose stiffness was taken from the learned potential. So only distortions with this cell's period were tried. Each other phase has its own search and relaxations, in a cell and on a k-mesh of its own. HSE06's energies are for the r²SCAN+rVV10 structures, as PBEsol's on a fine k-mesh plus the hybrid's change from it on a coarse one.", "definitions": "A formula unit is that of the undoped host, CaTiO₃, with its share of any added or missing atoms. Energies have no zero-point or thermal part, and no surfaces. A cell's framework is the bonds of the cations on Ti's sites, up to 1.3 times each one's mean length. The cell counts as its phase while it keeps most of the ideal framework's bonds, gains few others, and keeps roughly its shape, so it may be tilted, distorted, or rebuilt around a dopant. Coordinations are Hoppe's effective ones. Other compounds of these elements, which weren't tried, may lie lower.", "known_errors": ["These energies have no check against measurements for such oxides.", "In four cases, finer k-meshes moved these energies by up to 1.5 meV per formula unit (6% of that difference), and HSE06's by up to 4 meV (1% of that one).", "A doped cell is one arrangement, and not an average over them. So the arrangement, and the cell's shape, can decide the sign of a change, and of a trend with the share.", "The learned potential slightly favours polar forms. Of the first 135 cells that were searched again from another seed, two ended lower, by 1 and 4 meV per formula unit. "], "a_formula_unit_could_split_into": {"perovskite CaTiO₃": 0.5, "perovskite PbTiO₃": 0.5}, "its energy over the compounds into which it could split, in meV per formula unit": {"methods_agree_on_the_sign": "yes"}, "each_phase_in_r²SCAN+rVV10": {"perovskite": {"space_group": "P4_2mc", "a_b_c_A": [3.815, 3.815, 4.169], "volume_per_formula_unit_A3": 60.68, "mean_bond_A_and_coordination": {"Ca": [2.509, 8.1], "Pb": [2.583, 7.0], "Ti": [1.901, 4.8]}, "framework's_bonds": {"ideal": 48, "lost": 0, "new": 0}, "largest_shift_from_an_ideal_site_A": 0.71, "HSE06_gap_eV": 3.27}, "perovskite CaTiO₃": {"space_group": "Pnma", "a_b_c_A": [3.813, 3.813, 3.802], "volume_per_formula_unit_A3": 55.25, "mean_bond_A_and_coordination": {"Ca": [2.462, 7.7], "Ti": [1.953, 6.0]}, "framework's_bonds": {"ideal": 24, "lost": 0, "new": 0}, "largest_shift_from_an_ideal_site_A": 0.44, "HSE06_gap_eV": 3.97}, "perovskite PbTiO₃": {"space_group": "P4mm", "a_b_c_A": [3.875, 3.875, 4.217], "volume_per_formula_unit_A3": 63.33, "mean_bond_A_and_coordination": {"Pb": [2.623, 7.9], "Ti": [1.91, 4.7]}, "framework's_bonds": {"ideal": 24, "lost": 0, "new": 0}, "largest_shift_from_an_ideal_site_A": 0.51, "HSE06_gap_eV": 2.97}}, "notes_on_the_results": {"doubts": ["The functionals end in different forms of the perovskite cell, whose framework's bonds number 48 in r²SCAN+rVV10, 40 in PBEsol and 48 in the LDA."]}, "run_times": ["a search with the learned potential PET-MAD, 3 runs (20 to 40 atoms): 76 to 256 s each on 16 vCPUs (AMD EPYC).", "PBEsol relaxation in VASP, 2 runs (40 atoms): 275 to 787 s each on 32 vCPUs (AMD EPYC).", "PBEsol forces on displaced atoms in VASP, 3 runs (40 atoms): 1,229 to 1,916 s each on 32 vCPUs (AMD EPYC, Intel Xeon).", "r²SCAN+rVV10 relaxation in VASP, 4 runs (40 atoms): 1,187 to 1,608 s each on 32 vCPUs (AMD EPYC).", "PBEsol permittivity and Born charges by perturbation theory in VASP, 2 runs (40 atoms): 2,266 to 2,470 s each on 32 vCPUs (Intel Xeon).", "r²SCAN+rVV10 forces on displaced atoms in VASP, 3 runs (40 atoms): 1,100 to 2,378 s each on 32 vCPUs (AMD EPYC, Intel Xeon).", "r²SCAN+rVV10 relaxation under constant forces in VASP (40 atoms): 1,995 s on 32 vCPUs (AMD EPYC).", "r²SCAN+rVV10 levels on a fine mesh in VASP (40 atoms): 1,061 s on 32 vCPUs (AMD EPYC).", "PBEsol relaxation under constant forces in VASP (40 atoms): 253 s on 32 vCPUs (AMD EPYC).", "PBEsol levels on a fine mesh in VASP, 2 runs (40 atoms): 409 to 560 s each on 32 vCPUs (AMD EPYC, Intel Xeon).", "LDA relaxation in VASP, 3 runs (40 atoms): 301 to 1,207 s each on 32 vCPUs (AMD EPYC, Intel Xeon).", "LDA forces on displaced atoms in VASP, 3 runs (40 atoms): 326 to 1,395 s each on 32 vCPUs (AMD EPYC).", "LDA permittivity and Born charges by perturbation theory in VASP (40 atoms): 3,538 s on 32 vCPUs (Intel Xeon).", "LDA relaxation under constant forces in VASP (40 atoms): 483 s on 32 vCPUs (Intel Xeon).", "LDA levels on a fine mesh in VASP (40 atoms): 536 s on 32 vCPUs (AMD EPYC).", "HSE06 single point in VASP, 3 runs (20 to 40 atoms): 455 to 1,166 s each on 32 vCPUs (AMD EPYC, Intel Xeon).", "dielectric-dependent hybrid single point in VASP (40 atoms): 975 s on 32 vCPUs (Intel Xeon).", "PBEsol relaxation in VASP, 4 runs (20 atoms): 95 to 377 s each on 16 vCPUs (AMD EPYC, Intel Xeon).", "PBEsol forces on displaced atoms in VASP, 3 runs (20 atoms): 582 to 895 s each on 16 vCPUs (AMD EPYC).", "r²SCAN+rVV10 relaxation in VASP, 2 runs (20 atoms): 630 to 903 s each on 16 vCPUs (AMD EPYC).", "PBEsol permittivity and Born charges by perturbation theory in VASP, 2 runs (20 atoms): 872 to 1,710 s each on 16 vCPUs (AMD EPYC).", "r²SCAN+rVV10 forces on displaced atoms in VASP, 5 runs (20 atoms): 498 to 1,066 s each on 16 vCPUs (AMD EPYC, Intel Xeon).", "LDA relaxation in VASP, 2 runs (20 atoms): 141 to 854 s each on 16 vCPUs (AMD EPYC).", "LDA forces on displaced atoms in VASP, 3 runs (20 atoms): 151 to 1,448 s each on 16 vCPUs (AMD EPYC).", "PBEsol levels on a fine mesh in VASP, 2 runs (20 atoms): 107 to 129 s each on 16 vCPUs (Intel Xeon)."]}